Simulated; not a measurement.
{"formula": "Ba2AlSbTe5", "space_group": "Pnma", "property": "effective masses", "method": {"name": "r²SCAN+rVV10 without spin–orbit coupling or phonons, as the bare bands' conductivity masses, averaged over each edge's carriers at 300 K", "program": "The DFT code and BoltzTraP2 26.3.1", "known_error": "In our tests against HSE06 with spin–orbit coupling, r²SCAN's mean masses were 8% off for the electrons of 12 semiconductors and 13% off for the holes of nine, which were mostly too light."}, "notes": ["A carrier's mass is the harmonic mean over directions.", "The distance to the next band is the least at one k-point, among the states within 0.1 eV of the edge.", "Spin–orbit coupling on its heavy atoms can change the masses markedly.", "Spin–orbit coupling splits a degenerate valence top, and can make the holes' density-of-states mass lighter.", "Coordinates of k are in the reciprocal axes of the conventional cell.", "The remaining notes are on the crystal's structure and ground state.", "The gap in r²SCAN+rVV10 is typically 20 to 30% too narrow, by our tests.", "With spin–orbit coupling a gap in r²SCAN+rVV10 is usually too narrow, so it needn't be nearer the real one than the gap without."], "caution": "The crystal's structure or ground state is in some doubt; see the notes after the results.", "structure": {"cell": {"a": 13.664, "b": 9.647, "c": 9.878}, "sites": [["Ba", "8d", 0.1744, 0.0079, 0.1225], ["Al", "4c", 0.3991, 0.25, 0.3331], ["Sb", "4c", 0.4672, 0.25, 0.9836], ["Te", "4c", 0.0071, 0.25, 0.9544], ["Te", "4c", 0.2148, 0.25, 0.3927], ["Te", "4c", 0.2771, 0.25, 0.8788], ["Te", "8d", 0.0608, 0.5337, 0.6794]], "relaxed_in": "r²SCAN+rVV10", "starting_structure": "a guess, made by putting other elements into another crystal's structure, and relaxing or resizing it with learned potentials"}, "values": {"electron_mass_mₑ": 0.51, "electron_masses_by_direction_mₑ": {"along b": 0.41, "along c": 0.53, "along a": 0.62}, "electron_density_of_states_mass_mₑ": 1.3, "effective_density_of_conduction_states_at_300_K_per_cm3": 3.6e+19, "conduction_bottom_at": "near k = (0.46, 0.44, 0)", "distance_to_the_next_conduction_band_eV": 0.0, "hole_mass_mₑ": 1.9, "hole_masses_by_direction_mₑ": {"along b": 0.86, "along a": 3.8, "along c": 5.7}, "hole_density_of_states_mass_mₑ": 5.5, "effective_density_of_valence_states_at_300_K_per_cm3": 3.2e+20, "valence_top_at": "near k = (0.46, 0.44, 0)", "distance_to_the_next_valence_band_eV": 0.0}, "ground_state": {"method": "r²SCAN+rVV10", "program": "dft", "energy_above_hull_meV_per_atom": 0, "magnetic_order": "none"}, "notes_on_the_results": {"notes": ["Two bands meet at the valence top, to within 5 meV.", "The remaining notes are on the crystal's structure and ground state.", "The ground state's band edges weren't searched for again with spin–orbit coupling, so its gap with that may be too wide."]}, "run_times": {"this_property": ["r²SCAN+rVV10 single point with band energies, 7 runs (36 atoms, 8 k-points): from 13 s (bands at 2 k-points) to 7.0 min (bands at 320 k-points) on 16 vCPUs, summing to 17 min.", "BoltzTraP2, band interpolation and Boltzmann transport (36 atoms, 14 bands, 588 irreducible k-points): 12 s on 4 vCPUs (AMD EPYC).", "Together these used 4.6 vCPU-hours."]}}